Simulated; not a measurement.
{"subject": "Diffusion of Ti along the coincidence interface of Cu(111) with N-terminated TiN(111)", "series": ["Solutes and the host's own atoms diffusing along the coincidence interface of Cu(111) with N-terminated TiN(111), in which the moving element changes", "Diffusion of Ti along interfaces of Cu (fcc), in which the liner or cap changes"], "method": "Plane-wave PAW r²SCAN, at a cutoff of 510 eV, with no spin–orbit coupling, zero-point energy, tunnelling or entropy. The periodic cell has 147 sites and one defect, 8.8 Å from its images. Its size is fixed, as are the atoms at its second interface, 14.0 Å away through the Cu and 8.9 Å on the other side. The perfect crystal's cell has 108 sites, and meshes that are about as dense. A learned potential proposed the defect's forms and the hops between them, some of several atoms at once, from 4.5 Å into the Cu, where heights are negative, to 1.0 Å beyond the interface. The guest wasn't tried on the sites of the TiN or inside that, where it may lie lower. An optimiser of ours then relaxed on r²SCAN's forces the forms that might be lowest, and the forms and saddles of the lowest routes, aiming at 0.03 eV/Å, on 6 k-points and with a Gaussian smearing of 0.25 eV. It passed by those of the host's hops that the potential, corrected by the case's DFT results, put about 0.3 eV or more under their route's top. For some lesser hop it found only a path that stays under the route's top, and no saddle. Hops in which atoms pass from site to site in a ring round the cell were left out. Each relaxed hop was traced from end to end, in steps that move no atom by more than about 1 Å, so a short one may have no points but its ends and its top. No frequencies were calculated. Each energy is a single point on 36 k-points, with a search for lower electronic states, extrapolated from a smearing of 0.15 eV. There the program solves a few k-points and interpolates to the rest, and the search's trials take a coarser mesh. The other methods are such single points on r²SCAN's deciding structures, on 36 k-points, scaled to their own volume of Cu: PBEsol (480 eV, lengths × 0.9964) and RPBE (480 eV, lengths × 1.0269). Lengths, charges and moments are r²SCAN's. A route is a chain of hops that carries Ti on without end, at least partly along the named direction, and its migration barrier is its highest point over that defect's lowest form. A guest and its vacancy or extra atom travel together, within about half the cell's width, so routes on which they part are left out. Each activation energy counts from the lowest state in its own cell, so where the interface binds the mover it can have a higher one than the crystal and still carry more. An activation energy adds the cost of forming that defect from the lowest state of Ti in the same cell, with the host's atoms taken from or given to the perfect crystal.", "known_errors": "In random cases without a gap, a second search, twice as hard and on another potential, changed the easiest direction's value by 0.03 eV on average (2% of the mean value), and by over 0.1 eV in 4 of 32, and the other direction's by 0.02 eV on average (1% of the mean value), and by over 0.1 eV in 3 of 32. In tests, mostly of metals' grain boundaries, a new search in a cell of about twice the area changed the easiest direction's value by 0.15 eV on average (8% of the mean value), and by over 0.1 eV in 7 of 12, and the other direction's by 0.13 eV on average (6% of the mean value), and by over 0.1 eV in 3 of 11. One ordered boundary or interface at 0 K isn't a real one, which is more disordered and has many routes.", "lab_check": "This sort missed its lab check, of activation energies along wires' interfaces. Differences between liners or caps were off by 0.39 eV, or 128% of their measured size. Real liners and caps are often amorphous, and ours are crystals.", "clean_interface": {"method": "r²SCAN", "surface_cells_of_wire_and_partner": [4, 3], "angle_between_their_shortest_lattice_vectors_deg": 30.0, "wire_strain_percent": 0, "partner_principal_strains_percent": [-2.4, -2.4], "wire_thickness_A": 14.0, "partner_thickness_A": 8.9, "wire_atoms_in_a_full_layer": 12, "wire_atoms_added_at_the_interface": 0, "wires_outer_layers": [{"atoms": 12, "spacing_from_the_partners_first_layer_A": 1.69}], "pairs_across_the_interface": {"Cu-N": {"shortest_A": 1.9, "within_2.44_A": {"pairs_per_nm2": 31.6, "mean_A": 2.13}}, "Cu-Ti": {"shortest_A": 2.81, "within_3.5_A": {"pairs_per_nm2": 27.1, "mean_A": 3.06}}}, "work_of_separation_J_m2": 2.07, "work_of_parting_one_layer_within_the_wire_J_m2": 3.47, "found_by": "learned potentials' searches over translations and the number of the wire's atoms, with the lowest forms relaxed in r²SCAN. The orientation and termination were chosen, and the interface was kept sharp."}, "doubts": ["Some of these results are doubtful; see the notes after them."], "in_the_perfect_crystal": [{"defect": "Ti on a site", "searched": {"PET-MAD": {"starts": 5, "forms": 1}, "r²SCAN": {"forms": 1}}, "forms": [{"form": "A", "Ti": {"neighbours_A": {"Cu": [2.57, 2.57, 2.57, 2.57, 2.57, 2.57, 2.57, 2.57, 2.57, 2.57, 2.57, 2.58]}, "next_atom_beyond_those_A": 3.57, "Voronoi_volume_A3": 12.0, "from_the_nearest_Cu_site_A": 0.0, "Bader_charge_e": 1.39, "moment_muB": -0.0}, "over_the_lowest_form_eV": {"r²SCAN": 0.0}}], "lowest_form_over_the_lowest_state_of_Ti_here_eV": {"r²SCAN": 0.0, "PBEsol": 0.0, "RPBE": 0.0}}, {"defect": "Ti in place of Cu, with one Cu vacancy", "searched": {"PET-MAD": {"starts": 20, "forms": 7, "paths": 17}, "r²SCAN": {"forms": 7, "paths": 2, "further_tops_looked_at": 5}}, "forms": [{"form": "A", "Ti": {"neighbours_A": {"Cu": [2.57, 2.57, 2.57, 2.57, 2.57, 2.57, 2.57, 2.57, 2.58, 2.58, 2.58, 2.58]}, "next_atom_beyond_those_A": 3.56, "Voronoi_volume_A3": 12.1, "from_the_nearest_Cu_site_A": 0.0, "Bader_charge_e": 1.39, "moment_muB": 0.0}, "emptiest_Cu_site_before_it_was_emptied": {"neighbours_A": {"Cu": [2.53, 2.53, 2.53, 2.53, 2.53, 2.53, 2.53, 2.53, 2.53, 2.53, 2.53, 2.53]}, "next_atom_beyond_those_A": 3.58, "Voronoi_volume_A3": 11.4}, "nearest_atom_to_that_site_now_A": 2.48, "Ti_to_that_A": 6.69, "over_the_lowest_form_eV": {"r²SCAN": 0.0}}, {"form": "B", "Ti": {"neighbours_A": {"Cu": [2.53, 2.53, 2.53, 2.53, 2.56, 2.56, 2.63, 2.63, 2.63, 2.63, 2.67]}, "next_atom_beyond_those_A": 3.39, "Voronoi_volume_A3": 13.3, "from_the_nearest_Cu_site_A": 0.17, "Bader_charge_e": 1.39, "moment_muB": -0.0}, "emptiest_Cu_site_before_it_was_emptied": {"neighbours_A": {"Cu": [2.53, 2.53, 2.53, 2.53, 2.53, 2.53, 2.53, 2.53, 2.53, 2.53, 2.53, 2.53]}, "next_atom_beyond_those_A": 3.58, "Voronoi_volume_A3": 11.4}, "nearest_atom_to_that_site_now_A": 2.36, "Ti_to_that_A": 2.36, "over_the_lowest_form_eV": {"r²SCAN": 0.01}}, {"form": "C", "Ti": {"neighbours_A": {"Cu": [2.57, 2.57, 2.57, 2.57, 2.57, 2.57, 2.57, 2.57, 2.57, 2.57, 2.58, 2.58]}, "next_atom_beyond_those_A": 3.56, "Voronoi_volume_A3": 12.0, "from_the_nearest_Cu_site_A": 0.0, "Bader_charge_e": 1.39, "moment_muB": 0.0}, "emptiest_Cu_site_before_it_was_emptied": {"neighbours_A": {"Cu": [2.53, 2.53, 2.53, 2.53, 2.53, 2.53, 2.53, 2.53, 2.53, 2.53, 2.53, 2.53]}, "next_atom_beyond_those_A": 3.58, "Voronoi_volume_A3": 11.4}, "nearest_atom_to_that_site_now_A": 2.49, "Ti_to_that_A": 5.65, "over_the_lowest_form_eV": {"r²SCAN": 0.05}}, {"form": "D", "Ti": {"neighbours_A": {"Cu": [2.56, 2.56, 2.57, 2.57, 2.57, 2.57, 2.57, 2.57, 2.57, 2.57, 2.57, 2.57]}, "next_atom_beyond_those_A": 3.56, "Voronoi_volume_A3": 12.0, "from_the_nearest_Cu_site_A": 0.01, "Bader_charge_e": 1.39, "moment_muB": -0.0}, "emptiest_Cu_site_before_it_was_emptied": {"neighbours_A": {"Cu": [2.53, 2.53, 2.53, 2.53, 2.53, 2.53, 2.53, 2.53, 2.53, 2.53, 2.53, 2.53]}, "next_atom_beyond_those_A": 3.58, "Voronoi_volume_A3": 11.4}, "nearest_atom_to_that_site_now_A": 2.49, "Ti_to_that_A": 3.58, "over_the_lowest_form_eV": {"r²SCAN": 0.07}}], "lowest_form_over_the_lowest_state_of_Ti_here_eV": {"r²SCAN": 1.13, "PBEsol": 1.23, "RPBE": 0.98}, "main_hops": [{"hop": 1, "between_forms": ["B", "B"], "atoms_that_move_A": [["Ti", 2.19]], "Ti_at_the_top": {"neighbours_A": {"Cu": [2.41, 2.41, 2.41, 2.41, 2.75, 2.75, 2.75, 2.76]}, "next_atom_beyond_those_A": 3.28, "Voronoi_volume_A3": 14.9, "Bader_charge_e": 1.4, "moment_muB": 0.33}, "top_over_its_two_ends_eV": {"r²SCAN": [0.57, 0.57]}, "top_over_the_lowest_form_eV": {"r²SCAN": 0.57}}, {"hop": 2, "between_forms": ["D", "B"], "atoms_that_move_A": [["Cu", 2.42]], "Cu_at_the_top": {"neighbours_A": {"Cu": [2.33, 2.33, 2.35, 2.35, 2.67, 2.74, 2.76], "Ti": [2.69]}, "next_atom_beyond_those_A": 3.25, "Voronoi_volume_A3": 14.4, "Bader_charge_e": -0.02, "moment_muB": -0.0}, "top_over_its_two_ends_eV": {"r²SCAN": [0.67, 0.73]}, "top_over_the_lowest_form_eV": {"r²SCAN": 0.73}}], "lowest_route_in_any_direction": {"hops_in_a_repeat": 5, "repeat_A": 2.53, "highest_hop": 2, "migration_barrier_eV": {"r²SCAN": 0.73, "PBEsol": 0.74, "RPBE": 0.63}}}, {"defect": "Ti as an interstitial, or on a site beside an interstitial Cu atom", "not_calculated": "The learned potential put this defect's forms, and any routes that it found, over 1 eV above another's."}], "at_the_interface": [{"defect": "Ti on a site", "searched": {"PET-MAD": {"starts": 20, "forms": 4}, "r²SCAN": {"forms": 1}}, "forms": [{"form": "A", "Ti": {"height_A": -0.29, "neighbours_A": {"N": [1.93, 1.94, 2.04]}, "next_atom_beyond_those_A": 2.54, "Voronoi_volume_A3": 10.7, "from_the_nearest_Cu_site_A": 0.85, "Bader_charge_e": 1.73, "moment_muB": 0.0}, "over_the_lowest_form_eV": {"r²SCAN": 0.0}}], "lowest_form_over_the_lowest_state_of_Ti_here_eV": {"r²SCAN": 0.0, "PBEsol": 0.0, "RPBE": 0.11}}, {"defect": "Ti in place of Cu, with one Cu vacancy", "searched": {"PET-MAD": {"starts": 96, "forms": 65, "paths": 289}, "r²SCAN": {"forms": 8, "paths": 5, "further_tops_looked_at": 7}}, "forms": [{"form": "A", "Ti": {"height_A": -0.28, "neighbours_A": {"N": [1.93, 1.94, 2.01]}, "next_atom_beyond_those_A": 2.53, "Voronoi_volume_A3": 11.0, "from_the_nearest_Cu_site_A": 0.88, "Bader_charge_e": 1.75, "moment_muB": 0.0}, "emptiest_Cu_site_before_it_was_emptied": {"height_A": -0.81, "neighbours_A": {"N": [2.17, 2.18]}, "next_atom_beyond_those_A": 2.51, "Voronoi_volume_A3": 10.9}, "nearest_atom_to_that_site_now_A": 1.99, "Ti_to_that_A": 4.76, "host_atoms_well_off_their_sites": 1, "over_the_lowest_form_eV": {"r²SCAN": 0.0}}, {"form": "B", "Ti": {"height_A": -0.3, "neighbours_A": {"N": [1.92, 1.93, 2.01]}, "next_atom_beyond_those_A": 2.5, "Voronoi_volume_A3": 11.7, "from_the_nearest_Cu_site_A": 0.85, "Bader_charge_e": 1.76, "moment_muB": 0.0}, "emptiest_Cu_site_before_it_was_emptied": {"height_A": -0.81, "neighbours_A": {"N": [2.17, 2.18]}, "next_atom_beyond_those_A": 2.51, "Voronoi_volume_A3": 10.9}, "nearest_atom_to_that_site_now_A": 2.15, "Ti_to_that_A": 2.32, "over_the_lowest_form_eV": {"r²SCAN": 0.01}}, {"form": "C", "Ti": {"height_A": -0.3, "neighbours_A": {"N": [1.92, 1.93, 2.01]}, "next_atom_beyond_those_A": 2.49, "Voronoi_volume_A3": 11.8, "from_the_nearest_Cu_site_A": 0.85, "Bader_charge_e": 1.77, "moment_muB": 0.0}, "emptiest_Cu_site_before_it_was_emptied": {"height_A": -0.81, "neighbours_A": {"N": [2.17, 2.18]}, "next_atom_beyond_those_A": 2.51, "Voronoi_volume_A3": 10.9}, "nearest_atom_to_that_site_now_A": 2.16, "Ti_to_that_A": 2.31, "over_the_lowest_form_eV": {"r²SCAN": 0.04}}, {"form": "D", "Ti": {"height_A": -0.42, "neighbours_A": {"N": [1.95, 1.95, 2.17]}, "next_atom_beyond_those_A": 2.49, "Voronoi_volume_A3": 11.0, "from_the_nearest_Cu_site_A": 0.68, "Bader_charge_e": 1.74, "moment_muB": 0.0}, "emptiest_Cu_site_before_it_was_emptied": {"height_A": -0.81, "neighbours_A": {"N": [2.17, 2.18]}, "next_atom_beyond_those_A": 2.51, "Voronoi_volume_A3": 10.9}, "nearest_atom_to_that_site_now_A": 2.03, "Ti_to_that_A": 4.81, "over_the_lowest_form_eV": {"r²SCAN": 1.1}}], "lowest_form_over_the_lowest_state_of_Ti_here_eV": {"r²SCAN": 0.02, "PBEsol": 0.2, "RPBE": 0.0}, "main_hops": [{"hop": 1, "between_forms": ["C", "C"], "atoms_that_move_A": [["Ti", 2.78], ["Cu", 1.81], ["Cu", 1.08], ["Cu", 0.92], ["Cu", 0.87], ["Cu", 0.81]], "Ti_at_the_top": {"height_A": -0.48, "neighbours_A": {"N": [1.87, 1.97]}, "next_atom_beyond_those_A": 2.37, "Voronoi_volume_A3": 13.0, "Bader_charge_e": 1.75, "moment_muB": 0.0}, "top_over_its_two_ends_eV": {"r²SCAN": [1.75, 1.75]}, "top_over_the_lowest_form_eV": {"r²SCAN": 1.79}}, {"hop": 2, "between_forms": ["D", "B"], "atoms_that_move_A": [["Ti", 1.94], ["Cu", 1.89]], "Ti_at_the_top": {"height_A": -0.47, "neighbours_A": {"N": [1.86, 1.96]}, "next_atom_beyond_those_A": 2.4, "Voronoi_volume_A3": 13.2, "Bader_charge_e": 1.75, "moment_muB": 0.0}, "top_over_its_two_ends_eV": {"r²SCAN": [0.75, 1.85]}, "top_over_the_lowest_form_eV": {"r²SCAN": 1.85}}], "lowest_route_along_[-101]": {"hops_in_a_repeat": 9, "repeat_A": {"[-101]": 5.06, "[1-21]": 0.0}, "highest_hop": 2, "migration_barrier_eV": {"r²SCAN": 1.85, "PBEsol": 1.83, "RPBE": 1.89}}, "lowest_route_along_[1-21]": {"hops_in_a_repeat": 9, "repeat_A": {"[-101]": 2.53, "[1-21]": 4.38}, "highest_hop": 2, "migration_barrier_eV": {"r²SCAN": 1.85, "PBEsol": 1.83, "RPBE": 1.89}}}, {"defect": "Ti as an interstitial, or on a site beside an interstitial Cu atom", "not_calculated": "The learned potential put this defect's forms, and any routes that it found, over 1 eV above another's."}], "result": {"in the perfect crystal": {"carried_in_r²SCAN_by": "Ti in place of Cu, with one Cu vacancy", "activation_energy_eV": {"r²SCAN": 1.87, "PBEsol": 1.98, "RPBE": 1.62}}, "along [-101]": {"carried_in_r²SCAN_by": "Ti in place of Cu, with one Cu vacancy", "activation_energy_eV": {"r²SCAN": 1.87, "PBEsol": 2.03, "RPBE": 1.89}}, "along [1-21]": {"carried_in_r²SCAN_by": "Ti in place of Cu, with one Cu vacancy", "activation_energy_eV": {"r²SCAN": 1.87, "PBEsol": 2.03, "RPBE": 1.89}}, "easiest_top_over_the_lowest_state_in_the_perfect_crystal_eV": {"r²SCAN": -0.76, "PBEsol": -0.72, "RPBE": -0.96}, "easiest_direction_less_the_perfect_crystal_eV": {"r²SCAN": 0.0, "PBEsol": 0.05, "RPBE": 0.27}, "with_the_segregation_energy_counted": {"about": "That difference plus the segregation energy is the change in the activation energy of the flux of Ti, while it's dilute and in equilibrium with the perfect crystal. A strongly bound one soon fills its sites, and then gains less.", "easiest_direction_less_the_perfect_crystal_eV": {"r²SCAN": -2.63, "PBEsol": -2.7, "RPBE": -2.58}, "agreement": "The methods agree on the sign. In r²SCAN, PBEsol and RPBE that flux has a lower activation energy along the interface. They span 0.12 eV, or 4% of the largest."}, "log10_rates": {"about": "The common logarithm of (kT/h) exp(−E/kT), per second, with that activation energy as E. The prefactor is assumed, and entropies and correlation are left out, so it may be off by a few powers of ten.", "at_100_C": {"easiest direction": {"r²SCAN": -12.4, "PBEsol": -14.5, "RPBE": -12.6, "spread": 2.1}, "perfect crystal": {"r²SCAN": -12.4, "PBEsol": -13.9, "RPBE": -9.0, "spread": 4.9}}, "at_400_C": {"easiest direction": {"r²SCAN": -0.9, "PBEsol": -2.1, "RPBE": -1.0, "spread": 1.2}, "perfect crystal": {"r²SCAN": -0.9, "PBEsol": -1.7, "RPBE": 1.0, "spread": 2.7}}}}, "structures": {"of": "Ti in place of Cu, with one Cu vacancy, at the interface, relaxed in r²SCAN", "cell_A": [[7.5849, 4.3791, 0.0], [-7.5849, 4.3791, 0.0], [0.0, 0.0, 22.9093]], "interface_at_z_A": 11.45, "symbols": "Ti Ti Ti N N N Ti Ti Ti N N N Ti Ti Ti N N N Cu Cu Cu Cu Cu Cu Cu Cu Cu Cu Cu Cu N N N Ti Ti Ti N N N Ti Ti Ti N N N N N N Ti Ti Ti N N N Ti Ti Ti N N N N N N Ti Ti Ti N N N Ti Ti Ti N N N Cu Cu Cu Cu Cu Cu Cu Cu Cu Cu Cu Cu Cu Cu Cu Cu Cu Cu Cu Cu Cu Cu Cu Cu Cu Cu Cu Cu Cu Cu Cu Cu Cu Cu Cu Cu Cu Cu Cu Cu Cu Cu Cu Cu Cu Cu Cu Cu Cu Cu Cu Cu Cu Cu Cu Cu Cu Cu Cu Cu Cu Cu Cu Cu Cu Cu Cu Cu Cu Cu Ti", "lowest_form_A": [[1.69, 2.92, 18.44], [1.68, 0.01, 18.44], [4.21, 1.46, 18.44], [-0.0, 2.92, 19.38], [5.05, 0.01, 19.52], [2.52, 1.47, 19.52], [-0.84, 7.3, 18.44], [-0.85, 4.39, 18.44], [1.68, 5.84, 18.44], [-2.53, 7.3, 19.38], [2.52, 4.38, 19.52], [-0.0, 5.84, 19.52], [4.22, 7.3, 18.44], [4.21, 4.39, 18.44], [6.73, 5.84, 18.44], [2.52, 7.3, 19.38], [7.58, 4.38, 19.52], [5.05, 5.84, 19.52], [-0.0, 2.92, 21.28], [1.27, 0.71, 21.13], [3.8, 0.76, 21.13], [2.5, 2.93, 21.13], [-2.53, 7.3, 21.28], [-1.26, 5.09, 21.13], [1.27, 5.14, 21.13], [-0.03, 7.31, 21.13], [2.52, 7.3, 21.28], [3.8, 5.09, 21.13], [6.33, 5.14, 21.13], [5.03, 7.31, 21.13], [0.16, 2.92, 12.26], [5.1, 0.0, 12.28], [2.58, 1.5, 12.27], [3.42, 0.01, 13.37], [0.88, 1.42, 13.44], [3.47, 2.92, 13.48], [1.73, -0.01, 14.66], [4.26, 1.45, 14.68], [1.72, 2.92, 14.69], [2.55, 1.47, 15.92], [0.04, 2.92, 15.91], [5.09, 0.02, 15.87], [0.86, 1.46, 17.13], [3.39, 2.92, 17.13], [3.39, 0.0, 17.11], [-2.5, 7.3, 12.37], [2.58, 4.33, 12.26], [0.05, 5.81, 12.32], [0.88, 4.41, 13.44], [-1.63, 5.84, 13.29], [0.88, 7.3, 13.25], [-0.81, 4.38, 14.66], [1.72, 5.85, 14.66], [-0.8, 7.3, 14.66], [0.03, 5.84, 15.88], [-2.51, 7.3, 15.9], [2.55, 4.37, 15.92], [-1.67, 5.84, 17.12], [0.86, 7.3, 17.12], [0.85, 4.39, 17.12], [2.59, 7.3, 12.34], [7.64, 4.41, 12.32], [5.1, 5.84, 12.29], [5.96, 4.38, 13.3], [3.42, 5.83, 13.36], [5.97, 7.3, 13.32], [4.26, 4.4, 14.68], [6.77, 5.85, 14.66], [4.26, 7.3, 14.64], [5.09, 5.83, 15.87], [2.54, 7.3, 15.87], [7.62, 4.38, 15.88], [3.39, 5.85, 17.11], [5.91, 7.3, 17.11], [5.92, 4.39, 17.12], [1.18, 2.18, 0.32], [2.44, 0.02, 0.31], [4.96, 0.0, 0.27], [3.69, 2.19, 0.3], [2.35, 1.46, 2.37], [1.09, 3.65, 2.36], [-1.45, 3.65, 2.35], [-0.18, 1.45, 2.36], [1.0, 0.73, 4.42], [-0.26, 2.91, 4.41], [2.26, 2.92, 4.42], [3.53, 0.73, 4.41], [2.19, 0.0, 6.47], [0.92, 2.2, 6.5], [3.43, 2.19, 6.48], [4.71, 0.0, 6.46], [0.85, 3.68, 8.61], [2.04, 1.46, 8.6], [-0.44, 1.44, 8.51], [-1.71, 3.64, 8.49], [3.25, 0.75, 10.55], [0.56, 0.45, 10.51], [-0.58, 2.89, 10.45], [-1.35, 6.56, 0.32], [-0.09, 4.39, 0.31], [2.44, 4.38, 0.26], [1.16, 6.57, 0.3], [-0.18, 5.84, 2.37], [-1.44, 8.03, 2.36], [-3.98, 8.03, 2.36], [-2.71, 5.84, 2.35], [-1.53, 5.11, 4.41], [-2.8, 7.3, 4.41], [-0.27, 7.3, 4.41], [1.01, 5.1, 4.42], [-0.34, 4.37, 6.46], [-1.62, 6.58, 6.46], [0.91, 6.55, 6.45], [2.19, 4.36, 6.49], [-1.65, 8.04, 8.54], [-0.48, 5.84, 8.49], [-2.98, 5.84, 8.51], [-4.23, 7.99, 8.58], [0.6, 5.35, 10.53], [-1.83, 5.07, 10.53], [-2.89, 7.28, 10.51], [3.71, 6.56, 0.32], [4.97, 4.39, 0.31], [7.49, 4.38, 0.26], [6.22, 6.57, 0.3], [4.88, 5.84, 2.37], [3.62, 8.03, 2.36], [1.08, 8.04, 2.36], [2.35, 5.84, 2.36], [3.53, 5.11, 4.42], [2.27, 7.3, 4.41], [4.79, 7.3, 4.41], [6.05, 5.1, 4.42], [4.7, 4.38, 6.49], [3.44, 6.57, 6.48], [5.96, 6.56, 6.46], [7.24, 4.37, 6.46], [3.39, 8.03, 8.55], [4.61, 5.84, 8.56], [2.08, 5.82, 8.51], [0.86, 7.98, 8.48], [4.54, 7.28, 10.77], [5.74, 5.11, 10.57], [3.23, 5.08, 10.53], [2.09, 7.3, 10.49], [1.84, 2.91, 11.17]], "top_of_the_easiest_route_A": [[1.69, 2.92, 18.44], [1.68, 0.01, 18.44], [4.21, 1.46, 18.44], [-0.0, 2.92, 19.38], [5.05, 0.01, 19.52], [2.52, 1.47, 19.52], [-0.84, 7.3, 18.44], [-0.85, 4.39, 18.44], [1.68, 5.84, 18.44], [-2.53, 7.3, 19.38], [2.52, 4.38, 19.52], [-0.0, 5.84, 19.52], [4.22, 7.3, 18.44], [4.21, 4.39, 18.44], [6.73, 5.84, 18.44], [2.52, 7.3, 19.38], [7.58, 4.38, 19.52], [5.05, 5.84, 19.52], [-0.0, 2.92, 21.28], [1.27, 0.71, 21.13], [3.8, 0.76, 21.13], [2.5, 2.93, 21.13], [-2.53, 7.3, 21.28], [-1.26, 5.09, 21.13], [1.27, 5.14, 21.13], [-0.03, 7.31, 21.13], [2.52, 7.3, 21.28], [3.8, 5.09, 21.13], [6.33, 5.14, 21.13], [5.03, 7.31, 21.13], [-0.04, 2.96, 12.38], [5.03, 0.03, 12.28], [2.53, 1.56, 12.26], [3.34, 0.05, 13.28], [0.81, 1.48, 13.28], [3.31, 2.91, 13.53], [1.66, 0.03, 14.65], [4.19, 1.47, 14.66], [1.64, 2.94, 14.68], [2.5, 1.47, 15.89], [-0.01, 2.93, 15.88], [5.02, 0.04, 15.87], [0.82, 1.47, 17.12], [3.35, 2.93, 17.12], [3.36, 0.01, 17.12], [-2.65, 7.35, 12.22], [2.47, 4.4, 12.29], [-0.02, 5.88, 12.28], [0.79, 4.41, 13.4], [-1.73, 5.88, 13.32], [0.8, 7.33, 13.38], [-0.88, 4.41, 14.65], [1.66, 5.86, 14.67], [-0.89, 7.32, 14.65], [-0.03, 5.86, 15.89], [-2.54, 7.32, 15.9], [2.51, 4.41, 15.91], [-1.7, 5.85, 17.12], [0.82, 7.31, 17.12], [0.82, 4.39, 17.12], [2.48, 7.32, 12.38], [7.55, 4.37, 12.28], [5.01, 5.86, 12.26], [5.86, 4.44, 13.3], [3.35, 5.9, 13.35], [5.86, 7.33, 13.36], [4.19, 4.4, 14.66], [6.71, 5.86, 14.65], [4.19, 7.32, 14.66], [5.02, 5.84, 15.88], [2.5, 7.31, 15.89], [7.55, 4.39, 15.88], [3.36, 5.86, 17.12], [5.88, 7.32, 17.1], [5.88, 4.4, 17.12], [1.33, 2.15, 0.31], [2.6, -0.02, 0.32], [5.12, -0.04, 0.27], [3.84, 2.16, 0.32], [2.66, 1.4, 2.38], [1.4, 3.58, 2.37], [-1.14, 3.58, 2.37], [0.14, 1.39, 2.36], [1.47, 0.64, 4.43], [0.2, 2.82, 4.44], [2.73, 2.82, 4.43], [3.99, 0.61, 4.41], [2.8, -0.13, 6.49], [1.54, 2.07, 6.5], [4.06, 2.04, 6.44], [5.32, -0.17, 6.46], [1.64, 3.48, 8.64], [2.9, 1.33, 8.56], [0.34, 1.31, 8.54], [-0.98, 3.46, 8.59], [4.18, 0.5, 10.54], [1.76, 0.8, 10.62], [0.29, 2.74, 10.53], [-1.19, 6.52, 0.3], [0.07, 4.36, 0.32], [2.59, 4.35, 0.27], [1.31, 6.54, 0.32], [0.13, 5.77, 2.38], [-1.12, 7.96, 2.35], [-3.66, 7.96, 2.36], [-2.4, 5.76, 2.35], [-1.07, 5.0, 4.42], [-2.32, 7.19, 4.4], [0.21, 7.2, 4.42], [1.46, 5.01, 4.47], [0.26, 4.24, 6.54], [-0.99, 6.42, 6.46], [1.52, 6.43, 6.54], [2.79, 4.24, 6.52], [-0.89, 7.87, 8.47], [0.29, 5.68, 8.63], [-2.2, 5.61, 8.46], [-3.4, 7.83, 8.48], [0.42, 7.21, 10.68], [1.44, 4.99, 10.66], [-0.98, 4.82, 10.75], [-1.95, 6.96, 10.38], [3.86, 6.52, 0.31], [5.13, 4.36, 0.31], [7.65, 4.35, 0.27], [6.37, 6.53, 0.32], [5.18, 5.76, 2.38], [3.92, 7.95, 2.36], [1.4, 7.96, 2.37], [2.65, 5.76, 2.38], [3.98, 5.0, 4.43], [2.72, 7.19, 4.44], [5.25, 7.18, 4.43], [6.53, 5.01, 4.41], [5.34, 4.24, 6.44], [4.04, 6.41, 6.5], [6.58, 6.42, 6.49], [7.87, 4.26, 6.46], [4.1, 7.81, 8.53], [5.37, 5.61, 8.56], [2.86, 5.61, 8.65], [1.59, 7.91, 8.58], [5.29, 6.9, 10.6], [6.71, 4.88, 10.55], [2.84, 7.14, 10.53], [3.58, 3.66, 10.98]]}, "notes_on_the_results": {"doubts": ["For Ti on a site, at the interface: in its lowest form the two sides have sheared by 0.5 Å, which one defect couldn't do to a wide interface, so its energy depends on the cell's coverage.", "For Ti in place of Cu, with one Cu vacancy, at the interface: in its lowest form the two sides have sheared by 0.5 Å, which one defect couldn't do to a wide interface, so its energy depends on the cell's coverage."]}, "run_times": ["search for forms and paths on the learned potential PET-MAD, 21 runs (107 to 147 atoms): 2 to 3,746 s each on 8 vCPUs (AMD EPYC, Intel Xeon).", "search for forms and paths on the learned potential PET-MAD, 2 runs (146 to 148 atoms): 1,352 to 4,493 s each on 16 vCPUs (Intel Xeon).", "force constants on the learned potential PET-MAD, from which DFT's optimiser starts, 10 runs (146 to 147 atoms): 61 to 139 s each on 8 vCPUs (AMD EPYC, Intel Xeon).", "r²SCAN relaxations of forms, paths and saddles in the DFT code, 14 runs (146 to 147 atoms): 23 to 218 s each on one H100.", "r²SCAN single point, with a search for lower electronic states, in the DFT code, 16 runs (107 to 147 atoms): 30 to 47 s each on one H100.", "PBEsol stresses of the perfect crystal, for its lattice, in the DFT code (1 atoms): 4 s on 16 vCPUs (AMD EPYC).", "PBEsol single point, with a search for lower electronic states, in the DFT code, 11 runs (107 to 147 atoms): 23 to 42 s each on one H100.", "RPBE stresses of the perfect crystal, for its lattice, in the DFT code (1 atoms): 5 s on 16 vCPUs (AMD EPYC).", "RPBE single point, with a search for lower electronic states, in the DFT code, 11 runs (107 to 147 atoms): 25 to 43 s each on one H100.", "r²SCAN relaxations of forms, paths and saddles in the DFT code, 10 runs (107 to 108 atoms): 333 to 1,155 s each on 16 vCPUs (AMD EPYC, AMD EPYC 9755, Intel Xeon 6975P-C, Intel Xeon Platinum 8259CL)."]}